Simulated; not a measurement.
{"series": "Adsorption of compounds of Zr on Si(100)-(2×1), with one OH and one H on each dimer, and every OH on the same side of the row", "what_changes": "the ligands", "about": "These values are gathered from the members' own records, and the series may have further members that aren't given here. A pair of members is compared in the methods that have both. The methods disagree on it if two put it in opposite orders, each by more than any stated margin, and it's otherwise too close to tell if one is within that margin. Signs are counted likewise. A percentage is null where the mean size is within the margin. Agreement between methods doesn't show that they're right.", "quantities": [{"quantity": "adsorption energy, in eV", "methods_and_checks": ["Plane-wave PAW DFT, with one adsorbate in a periodic slab's cell. A learned potential proposed the poses, r²SCAN+rVV10 relaxed the best, and the other functionals took its lowest structure, which they relaxed again on metals and left as it was elsewhere, so another form may be lower in them. Each value is for the lowest structure found in which the adsorbate stays whole, counted from the clean slab and the free adsorbate, and is negative for binding. A member that reacted in every start, or in effect in its lowest structure, is missing. Reactions weren't searched for and no barrier was calculated, so a member with no remark on a lower product may be only metastable too. Members can also differ in their cell, as each one's coverage shows, and unlike surfaces in their slab's thickness and in how fully they're ended."], "members": [{"member": "ZrCl4", "note": "0.8 per nm²; Zr bonded to the surface's O at 2.39 Å; counted from a metastable form of the clean slab; its class is unchecked against measurements", "r²SCAN+rVV10": -1.25, "rev-vdW-DF2": -1.06, "RPBE-D3": -0.88, "HSE06-D3": -1.38, "ωB97M-V": -1.47}, {"member": "Zr(NMe2)4", "note": "0.8 per nm²; Zr bonded to the surface's O at 2.23 Å, hydrogen-bonded; counted from a metastable form of the clean slab; the search also met a lower product of a reaction, at -3.42 eV in r²SCAN+rVV10; its class is unchecked against measurements", "r²SCAN+rVV10": -1.13, "rev-vdW-DF2": -0.94, "RPBE-D3": -0.76, "HSE06-D3": -1.18, "ωB97M-V": -1.24}, {"member": "ZrCp(NMe2)3", "note": "0.8 per nm²; hydrogen-bonded; counted from a metastable form of the clean slab; the search also met a lower product of a reaction, at -2.55 eV in r²SCAN+rVV10; its class is unchecked against measurements", "r²SCAN+rVV10": -1.04, "rev-vdW-DF2": -1.0, "RPBE-D3": -0.99, "HSE06-D3": -1.1, "ωB97M-V": -1.03}, {"member": "Zr(NEtMe)4", "note": "0.4 per nm²; Zr bonded to the surface's O at 2.57 Å, hydrogen-bonded; counted from a metastable form of the clean slab; the search also met a lower product of a reaction, at -2.51 eV in r²SCAN+rVV10; its class is unchecked against measurements. ", "r²SCAN+rVV10": -1.1, "rev-vdW-DF2": -0.99, "RPBE-D3": -0.91, "HSE06-D3": -1.14, "ωB97M-V": -1.1}], "agreement": {"margin": 0.05, "all methods": {"on_each_member's_sign": {"agree": 4, "disagree": 0}, "on_each_pair's_order": {"agree": 1, "disagree": 4, "too_close_to_tell": 1}}, "rev-vdW-DF2 against r²SCAN+rVV10": {"on_each_member's_sign": {"agree": 4, "disagree": 0}, "on_each_pair's_order": {"agree": 3, "disagree": 1, "too_close_to_tell": 2}, "mean_difference": 0.133, "mean_absolute_difference_as_percent_of_the_mean_size": 11.7, "mean_absolute_difference_in_changes_between_members_as_percent_of_their_mean_size": 80.3}, "RPBE-D3 against r²SCAN+rVV10": {"on_each_member's_sign": {"agree": 4, "disagree": 0}, "on_each_pair's_order": {"agree": 1, "disagree": 3, "too_close_to_tell": 2}, "mean_difference": 0.245, "mean_absolute_difference_as_percent_of_the_mean_size": 21.7, "mean_absolute_difference_in_changes_between_members_as_percent_of_their_mean_size": 172.7}, "HSE06-D3 against r²SCAN+rVV10": {"on_each_member's_sign": {"agree": 4, "disagree": 0}, "on_each_pair's_order": {"agree": 4, "disagree": 0, "too_close_to_tell": 2}, "mean_difference": -0.07, "mean_absolute_difference_as_percent_of_the_mean_size": 6.2, "mean_absolute_difference_in_changes_between_members_as_percent_of_their_mean_size": 42.4}, "ωB97M-V against r²SCAN+rVV10": {"on_each_member's_sign": {"agree": 4, "disagree": 0}, "on_each_pair's_order": {"agree": 5, "disagree": 0, "too_close_to_tell": 1}, "mean_difference": -0.08, "mean_absolute_difference_as_percent_of_the_mean_size": 7.5, "mean_absolute_difference_in_changes_between_members_as_percent_of_their_mean_size": 121.2}}}]}